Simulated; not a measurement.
{"formula": "Y3Co8", "space_group": "Im-3m", "property": "plasma frequency and Fermi velocity", "method": {"name": "r²SCAN", "program": "The DFT code and BoltzTraP2 26.3.1", "known_error": "In our tests on 28 metals, its plasma frequencies missed the measured ones by 13% in the median and were mostly too high, most of all in the magnets Fe and FeSn, at 1.7 and 2.6 times the measured."}, "notes": ["BoltzTraP2 interpolated the bands from 165 irreducible k-points. The sums over the Fermi surface are at 300 K, without spin–orbit coupling. The plasma frequency is Drude's, unscreened. All electrons are taken to have one mean free path λ, which isn't calculated. Correlations that make electrons heavier are left out.", "These are the figures of the magnetic order that is given, and can change much with that order.", "The remaining notes are on the crystal's structure and ground state.", "r²SCAN can give a metal moments that are too large, or that the real one lacks, and can choose the wrong order."], "values": {"plasma_frequency_eV": 2.03, "rms_fermi_velocity_1e5_m_per_s": 2.16, "resistivity_times_mean_free_path_1e-16_ohm_m2": 31.3, "spin_polarisation_of_current_percent": 65}, "structure": {"cell": {"a": 8.774}, "sites": [["Y", "12e", 0.2841, 0, 0], ["Co", "8c", 0.25, 0.25, 0.25], ["Co", "24h", 0, 0.3342, 0.3342]], "relaxed_in": "r²SCAN", "starting_structure": "a guess, made by putting other elements into another crystal's structure, and relaxing or resizing it with learned potentials"}, "ground_state": {"method": "r²SCAN", "program": "dft", "energy_above_hull_meV_per_atom": 0, "magnetic_order": "ferromagnetic"}, "notes_on_the_results": {"notes": ["The mean plasma frequency is 1.84 eV for the majority spin and 0.85 eV for the minority spin, which add in squares. In these sums the two spins have 0.19 and 0.33 states per eV and atom, with root-mean-square velocities of 3.26 and 1.13 × 10⁵ m/s. With one relaxation time, the current's spin polarisation is 65%, in favour of the majority spin."]}, "run_times": {"this_property": ["r²SCAN single point with band energies, 10 runs (22 atoms, 7×7×7 k-mesh, spin-polarised): from 34 s (bands at 16 k-points) to 3.2 min (bands at 160 k-points) on 16 vCPUs (Intel Xeon), summing to 17 min.", "BoltzTraP2, band interpolation and Boltzmann transport, 4 runs (22 atoms, 25 bands): from 5 s (16 irreducible k-points) to 10 s (165 irreducible k-points) on 4 vCPUs (AMD EPYC), summing to 25 s.", "Together these used 4.5 vCPU-hours."]}}